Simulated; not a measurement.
{"title": "Ordered monolayers of R–SO₃H (R = octadecyl) on bare tetragonal SrTiO₃(001), SrO-ended", "method": "Plane-wave PAW DFT in VASP 6.6.1, at 0 K with no vibrations. rev-vdW-DF2 relaxed the structures, and r²SCAN+rVV10, optB88-vdW and BEEF-vdW are single points on those. The three vdW-DFs use VASP's recommended PAW datasets at 500 eV, and r²SCAN+rVV10 harder ones at 600 eV. The single points have real-space projectors, a dipole correction and on a metal a finer mesh of k-points than the relaxations. Smearing is Gaussian, of 0.15 eV on a metal and otherwise 0.03, and energies are extrapolated to none. At each density, rigid molecules with extended chains were packed from random starts, the learned potential PET-MAD-S with D3 relaxed and varied the best of those, and DFT relaxed the lowest few. The free molecule is the lowest of up to four conformers, with its chain extended. A second search on the potential began from the lowest arrangements of the heads and their protons that it had found with ethyl tails.", "known_errors": "This kind of calculation missed our marks against measured monolayers, each of which was compared at its measured density, or else at the one with the lowest energy per molecule. For 33 layers the change of work function was off by 0.5 to 0.6 eV (69 to 87%, by the functional), mostly too negative, which is about as poor as guessing one value. Only 8 of those were measured from a clean face, and there rev-vdW-DF2 was off by 0.4 eV (56%). The tilts of 22 were off by 23° (109%), mostly too large. The thicknesses of 13 were off by 18%, and the densities of 18 by 19%, both mostly too small. The energies are unchecked. A second, harder search of 55 random layers found a packing over 0.1 eV lower for 3 of them, by up to 0.3 eV (16%). It moved their changes of work function, which depend strongly on the packing, by about 0.14 eV (12%) on average, and by up to 1.6 eV. Finer k-points moved 16 layers' energies by at most 0.02 eV (0.3% on average). The layer is a perfect crystal with at most three molecules in its cell, on a flat face. So small a cell can space the heads unevenly, which overstates a layer's crowding. A real layer has disordered chains, domains and pinholes, and may rebuild the face, as thiolates do on Cu, Ag and Au by binding adatoms. The search started from the stated form of the head, with acidic protons free to move, so another form may be lower. No barrier to forming the layer, or to its falling apart, was calculated. The energies leave out the entropy that a gas loses on binding, and any solvent, so they don't by themselves say which density forms. ", "face": {"name": "bare tetragonal SrTiO₃(001), SrO-ended", "made": "The slab was cut from the bulk crystal, with 5 planes, of which the lowest 2 are held. Its back is bare and relaxed. It keeps the lattice constants of r²SCAN+rVV10, and was relaxed again in each layer's own cell.", "caveat": "This slab is the plain cut of the crystal's low-temperature form, and leaves out any reconstruction of the real face.", "known_error": "This slab is thin: with four more planes, one layer's change of work function grew by 0.29 eV (12%), and the energy moved by at most 0.05 eV (4%). "}, "molecule": {"formula": "C₁₈H₃₈O₃S", "smiles": "OS(=O)(=O)CCCCCCCCCCCCCCCCCC", "R": "octadecyl"}, "equation": "R–SO₃H → RSO₃* + H*", "notation": "* marks what is on the face, and a negative energy is downhill from the clean face and the gas. The H* is on one of the face's anions. A tilt is from the face's normal, and the thickness runs from the clean face's highest atom to each molecule's highest, both other than H, and is averaged over the cell's molecules. The change of work function is that of the vacuum level over the face, against that under the slab. It leaves out band bending.", "layers": [{"molecules_per_nm²": 4.95, "area_per_molecule_Å²": 20.2, "molecules_in_the_cell": 3, "k_points": "3×2", "energy_of_the_equation_per_molecule_eV": {"rev-vdW-DF2": -3.94, "r²SCAN+rVV10": -4.21, "optB88-vdW": -4.76, "BEEF-vdW": -3.35}, "energy_per_area_in_rev-vdW-DF2_eV_per_nm²": -19.5, "change_of_work_function_eV": {"rev-vdW-DF2": 1.95, "r²SCAN+rVV10": 2.16, "optB88-vdW": 1.98, "BEEF-vdW": 2.12}, "tilt_of_each_tail_degrees": [31, 31, 31], "thickness_Å": 22.9, "gauche_bonds_within_the_cell's_tails": 0, "each_molecule's_bonds_to_the_face_Å": ["O–Sr 2.56, O–Sr 2.65, O–Sr 3.06", "O–Sr 2.57, O–Sr 2.74, O–Sr 2.81", "O–Sr 2.53, O–Sr 2.54, O–Sr 2.59, O–Sr 2.74, O–Sr 2.96"], "packings_relaxed_with_the_potential": 480, "DFT's_other_packings_above_it_eV_per_molecule": [0.01, 0.07]}, {"molecules_per_nm²": 3.3, "area_per_molecule_Å²": 30.3, "molecules_in_the_cell": 1, "k_points": "3×3", "energy_of_the_equation_per_molecule_eV": {"rev-vdW-DF2": -4.24, "r²SCAN+rVV10": -4.48, "optB88-vdW": -5.04, "BEEF-vdW": -3.92}, "energy_per_area_in_rev-vdW-DF2_eV_per_nm²": -14.0, "change_of_work_function_eV": {"rev-vdW-DF2": 1.18, "r²SCAN+rVV10": 1.34, "optB88-vdW": 1.2, "BEEF-vdW": 1.29}, "tilt_of_each_tail_degrees": [55], "thickness_Å": 16.3, "gauche_bonds_within_the_cell's_tails": 0, "each_molecule's_bonds_to_the_face_Å": ["O–Sr 2.60, O–Sr 2.64, O–Sr 2.81, O–Sr 2.97"], "packings_relaxed_with_the_potential": 239, "DFT's_other_packings_above_it_eV_per_molecule": [0.03, 0.04]}, {"molecules_per_nm²": 2.2, "area_per_molecule_Å²": 45.4, "molecules_in_the_cell": 2, "k_points": "2×2", "energy_of_the_equation_per_molecule_eV": {"rev-vdW-DF2": -4.31, "r²SCAN+rVV10": -4.56, "optB88-vdW": -5.07, "BEEF-vdW": -4.11}, "energy_per_area_in_rev-vdW-DF2_eV_per_nm²": -9.5, "change_of_work_function_eV": {"rev-vdW-DF2": 1.63, "r²SCAN+rVV10": 1.76, "optB88-vdW": 1.64, "BEEF-vdW": 1.69}, "tilt_of_each_tail_degrees": [67, 66], "thickness_Å": 12.1, "gauche_bonds_within_the_cell's_tails": 0, "each_molecule's_bonds_to_the_face_Å": ["O–Sr 2.62, O–Sr 2.71, O–Sr 2.74, O–Sr 2.75", "O–Sr 2.64, O–Sr 2.71, O–Sr 2.82, O–Sr 2.90"], "packings_relaxed_with_the_potential": 474, "DFT's_other_packings_above_it_eV_per_molecule": [0.07, 0.09, 0.15, 0.15]}], "between_the_densities": {"molecules_per_nm²_with_the_lowest_energy_per_molecule": {"rev-vdW-DF2": 2.2, "r²SCAN+rVV10": 2.2, "optB88-vdW": 2.2, "BEEF-vdW": 2.2}, "one_density_is_within_0.05_eV_of_the_lowest_in_every_method": true, "energy_of_each_added_molecule_eV": {"from 2.20 to 3.30 per nm²": {"rev-vdW-DF2": -4.1, "r²SCAN+rVV10": -4.3, "optB88-vdW": -5.0, "BEEF-vdW": -3.5}, "from 3.30 to 4.95 per nm²": {"rev-vdW-DF2": -3.3, "r²SCAN+rVV10": -3.7, "optB88-vdW": -4.2, "BEEF-vdW": -2.2}}, "note": "An added molecule's energy is a small difference between two layers, which magnifies their errors several times."}, "structure_of_one_layer": {"molecules_per_nm²": 4.95, "cell_Å": [[5.502, 0.0, 0.0], [0.0, 11.005, 0.0], [0.0, 0.0, 54.0]], "atoms_Å": ["Sr 2.75 0.00 1.19 held", "Sr 5.50 2.75 1.19 held", "O 5.50 0.00 1.00 held", "O 2.75 2.75 1.00 held", "Ti 2.75 2.75 2.92 held", "Ti 5.50 0.00 2.92 held", "O 1.31 1.44 2.95 held", "O 4.19 4.06 2.96 held", "O 4.06 1.31 2.96 held", "O 1.44 4.19 2.95 held", "Sr 5.46 2.79 4.97", "Sr 2.74 0.01 5.01", "O 2.74 2.61 4.95", "O 0.06 0.03 5.02", "Ti 5.48 0.01 6.94", "Ti 2.73 2.81 6.86", "O 4.00 4.22 6.78", "O 1.51 1.23 7.15", "O 1.25 3.96 6.78", "O 4.27 1.48 7.05", "Sr 2.74 -0.09 8.92", "Sr 5.48 2.91 8.93", "O 5.38 -0.30 9.02", "O 2.81 3.10 8.89", "Sr 2.75 5.50 1.19 held", "Sr 5.50 8.26 1.19 held", "O 5.50 5.50 1.00 held", "O 2.75 8.25 1.00 held", "Ti 2.75 8.26 2.92 held", "Ti 5.50 5.50 2.92 held", "O 1.31 6.94 2.95 held", "O 4.19 9.57 2.96 held", "O 4.06 6.82 2.96 held", "O 1.44 9.69 2.95 held", "Sr 5.51 8.24 5.01", "Sr 2.74 5.53 4.97", "O 2.71 8.28 4.96", "O 0.02 5.55 4.88", "Ti 5.50 5.54 6.94", "Ti 2.75 8.25 6.87", "O 3.99 9.77 6.88", "O 1.57 6.74 6.95", "O 1.27 9.47 7.06", "O 4.27 7.04 6.88", "Sr 2.78 5.56 9.10", "Sr 5.53 8.09 9.23", "O 5.48 5.42 8.72", "O 3.00 8.15 9.02", "O 2.09 1.52 10.92", "S 3.32 1.95 11.67", "O 4.49 1.52 10.85", "O 3.29 3.36 12.00", "C 3.41 1.04 13.20", "C 4.44 1.60 14.17", "C 4.53 0.67 15.38", "C 5.64 1.02 16.37", "C 5.67 0.07 17.57", "C 6.79 0.35 18.56", "C 6.79 -0.60 19.76", "C 7.91 -0.33 20.76", "C 7.91 -1.28 21.96", "C 9.04 -1.01 22.94", "C 9.05 -1.96 24.15", "C 10.19 -1.68 25.13", "C 10.20 -2.63 26.33", "C 11.33 -2.34 27.32", "C 11.34 -3.29 28.51", "C 12.46 -3.00 29.52", "C 12.47 -3.96 30.71", "C 13.56 -3.64 31.73", "H 3.66 0.01 12.91", "H 2.39 1.04 13.61", "H 4.14 2.62 14.48", "H 5.42 1.67 13.67", "H 4.69 -0.36 15.02", "H 3.55 0.67 15.91", "H 6.61 0.98 15.84", "H 5.52 2.06 16.72", "H 4.69 0.12 18.09", "H 5.76 -0.97 17.20", "H 7.77 0.28 18.05", "H 6.71 1.39 18.92", "H 6.86 -1.64 19.40", "H 5.81 -0.52 20.28", "H 7.85 0.71 21.11", "H 8.89 -0.41 20.23", "H 7.97 -2.32 21.60", "H 6.94 -1.19 22.49", "H 10.01 -1.10 22.41", "H 8.98 0.03 23.30", "H 9.11 -3.00 23.79", "H 8.08 -1.87 24.68", "H 11.15 -1.76 24.59", "H 10.12 -0.64 25.48", "H 10.27 -3.67 25.97", "H 9.22 -2.56 26.86", "H 12.30 -2.41 26.79", "H 11.25 -1.30 27.68", "H 11.44 -4.34 28.15", "H 10.36 -3.24 29.03", "H 12.36 -1.96 29.88", "H 13.44 -3.05 29.00", "H 11.48 -3.94 31.20", "H 12.60 -4.99 30.33", "H 13.41 -2.64 32.16", "H 14.56 -3.66 31.26", "H 13.57 -4.37 32.56", "O 7.27 9.55 10.87", "S 6.51 9.43 12.17", "O 6.29 10.69 12.84", "O 5.26 8.70 11.89", "C 7.65 8.48 13.18", "C 7.43 8.61 14.69", "C 8.60 7.96 15.43", "C 8.53 8.07 16.95", "C 9.70 7.38 17.64", "C 9.67 7.46 19.16", "C 10.83 6.73 19.82", "C 10.81 6.79 21.35", "C 11.98 6.05 22.00", "C 11.97 6.11 23.52", "C 13.13 5.37 24.18", "C 13.12 5.44 25.70", "C 14.28 4.70 26.36", "C 14.27 4.79 27.88", "C 15.43 4.04 28.54", "C 15.43 4.13 30.07", "C 16.61 3.40 30.71", "C 16.62 3.49 32.23", "H 8.64 8.87 12.90", "H 7.60 7.44 12.81", "H 6.48 8.14 14.99", "H 7.36 9.67 14.96", "H 9.54 8.42 15.08", "H 8.67 6.89 15.14", "H 8.50 9.14 17.24", "H 7.58 7.63 17.31", "H 9.74 6.32 17.33", "H 10.65 7.83 17.27", "H 9.67 8.52 19.48", "H 8.71 7.03 19.53", "H 11.79 7.16 19.45", "H 10.84 5.67 19.50", "H 9.86 6.37 21.72", "H 10.83 7.85 21.67", "H 12.93 6.46 21.62", "H 11.97 4.99 21.67", "H 11.98 7.18 23.84", "H 11.01 5.70 23.90", "H 14.09 5.79 23.80", "H 13.12 4.31 23.86", "H 13.13 6.51 26.02", "H 12.16 5.03 26.08", "H 15.24 5.12 25.98", "H 14.27 3.64 26.04", "H 14.29 5.85 28.19", "H 13.31 4.38 28.26", "H 16.39 4.45 28.15", "H 15.41 2.98 28.23", "H 14.48 3.71 30.46", "H 15.45 5.19 30.37", "H 16.59 2.34 30.39", "H 17.55 3.81 30.30", "H 15.70 3.05 32.66", "H 16.68 4.54 32.56", "H 17.48 2.95 32.66", "O -1.17 6.08 11.05", "S 0.13 5.52 11.47", "O 0.41 4.13 11.10", "O 1.25 6.41 11.02", "C 0.05 5.55 13.26", "C 1.22 4.87 13.95", "C 1.08 4.87 15.47", "C 2.25 4.17 16.17", "C 2.17 4.20 17.70", "C 3.36 3.51 18.37", "C 3.31 3.54 19.89", "C 4.50 2.84 20.55", "C 4.45 2.86 22.08", "C 5.65 2.16 22.73", "C 5.60 2.19 24.26", "C 6.80 1.49 24.91", "C 6.75 1.52 26.44", "C 7.94 0.83 27.11", "C 7.87 0.87 28.64", "C 9.06 0.21 29.33", "C 8.99 0.26 30.85", "C 10.19 -0.37 31.54", "H -0.90 5.02 13.46", "H -0.08 6.61 13.53", "H 2.17 5.36 13.66", "H 1.30 3.83 13.57", "H 0.13 4.36 15.75", "H 0.99 5.91 15.84", "H 2.30 3.12 15.83", "H 3.20 4.65 15.84", "H 2.11 5.25 18.04", "H 1.23 3.72 18.03", "H 3.41 2.46 18.02", "H 4.30 4.00 18.03", "H 2.37 3.05 20.23", "H 3.25 4.59 20.24", "H 5.44 3.33 20.21", "H 4.55 1.80 20.20", "H 3.52 2.38 22.42", "H 4.40 3.91 22.43", "H 5.70 1.12 22.38", "H 6.58 2.65 22.39", "H 4.67 1.70 24.60", "H 5.55 3.23 24.61", "H 6.85 0.44 24.57", "H 7.73 1.97 24.57", "H 5.81 1.03 26.78", "H 6.68 2.57 26.79", "H 7.99 -0.22 26.77", "H 8.88 1.31 26.77", "H 6.94 0.38 28.97", "H 7.80 1.92 28.97", "H 10.00 0.69 28.99", "H 9.14 -0.85 29.00", "H 8.89 1.32 31.17", "H 8.06 -0.25 31.18", "H 11.13 0.15 31.26", "H 10.31 -1.43 31.25", "H 10.11 -0.34 32.64", "H 5.36 0.19 9.88", "H 2.65 8.43 9.90", "H 2.52 2.57 9.67"]}, "run_times": ["rev-vdW-DF2 relaxation of a molecule in VASP, with the learned potential PET-MAD-S choosing the steps, 3 runs (60 atoms): 833 to 1,070 s each on 32 vCPUs (AMD EPYC).", "single points of a molecule in VASP, in rev-vdW-DF2, optB88-vdW, BEEF-vdW (60 atoms): 626 s on 32 vCPUs (AMD EPYC).", "single points of a molecule in VASP, in r²SCAN+rVV10 (60 atoms): 760 s on 32 vCPUs (AMD EPYC).", "search over packings with the learned potential PET-MAD-S and D3, 12 runs (84 to 228 atoms): 852 to 4,530 s each on 32 vCPUs (AMD EPYC, Intel Xeon).", "rev-vdW-DF2 relaxation in VASP, with the learned potential PET-MAD-S choosing the steps, 13 runs (72 to 228 atoms): 396 to 6,801 s each on 32 vCPUs (AMD EPYC, Intel Xeon).", "rev-vdW-DF2 relaxation in VASP, with the learned potential PET-MAD-S choosing the steps, 4 runs (24 to 48 atoms): 428 to 1,700 s each on 16 vCPUs (AMD EPYC, Intel Xeon).", "single points in VASP, in rev-vdW-DF2, optB88-vdW, BEEF-vdW, 4 runs (72 to 228 atoms): 1,642 to 5,551 s each on 32 vCPUs (AMD EPYC, Intel Xeon).", "single points in VASP, in r²SCAN+rVV10, 6 runs (24 to 228 atoms): 521 to 5,635 s each on 32 vCPUs (AMD EPYC, Intel Xeon).", "single points in VASP, in rev-vdW-DF2, with spin, 3 runs (84 to 228 atoms): 474 to 2,918 s each on 32 vCPUs (AMD EPYC).", "single points in VASP, in rev-vdW-DF2, optB88-vdW, BEEF-vdW, 2 runs (24 to 48 atoms): 614 to 2,012 s each on 16 vCPUs (AMD EPYC, Intel Xeon).", "search over packings with the learned potential PET-MAD-S and D3, 6 runs (36 to 84 atoms): 134 to 1,375 s each on 16 vCPUs (AMD EPYC, Intel Xeon)."]}